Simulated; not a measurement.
{"formula": "MgNb2S4", "space_group": "Pnnm", "property": "elastic stiffness", "method": {"name": "r²SCAN, from the stresses under strains of about 1% with the atoms relaxed, at 0 K", "program": "dft", "known_error": "In our tests of r²SCAN on semiconductors and insulators without moments, the bulk modulus was typically 6% from the measured one (167 crystals), and the shear modulus 4%, mostly too high (57)."}, "notes": ["The constants are the independent ones, in Voigt's notation, with x along a and y in the plane of a and b.", "The first three moduli are a polycrystal's, as Hill's means of Reuss's and Voigt's bounds, and they give the sound speeds and the Debye temperature. The hydrostatic bulk modulus is a single crystal's, in the limit of zero pressure. The minimum conductivity is Cahill's estimate of what vibrations alone would carry in the same solid fully disordered, at high temperature, and isn't the crystal's.", "An elastically stable crystal can still have unstable vibrations."], "values": {"bulk_modulus_GPa": 93.7, "shear_modulus_GPa": 61.0, "young_modulus_GPa": 150, "poisson_ratio": 0.23, "elastically_stable": true, "elastic_constants_GPa": {"C11": 204, "C12": 47.2, "C13": 57.9, "C22": 147, "C23": 44.6, "C33": 206, "C44": 47.6, "C55": 72.9, "C66": 54.0}, "density_g_per_cm3": 4.44, "hydrostatic_bulk_modulus_GPa": 92.2, "bulk_modulus_bounds_GPa": [92.2, 95.1], "shear_modulus_bounds_GPa": [59.9, 62.0], "universal_anisotropy_index": 0.21, "bulk_over_shear_modulus": 1.54, "young_moduli_along_x_y_z_GPa": [179, 131, 182], "linear_compressibilities_along_x_y_z_per_TPa": [2.91, 4.98, 2.96], "longitudinal_sound_speed_km_per_s": 6.28, "transverse_sound_speed_km_per_s": 3.71, "mean_sound_speed_km_per_s": 4.11, "debye_temperature_K": 466, "minimum_lattice_thermal_conductivity_W_per_m_K": 1.1}, "structure": {"cell": {"a": 5.802, "b": 12.895, "c": 3.386}, "sites": [["Mg", "2a", 0, 0, 0], ["Nb", "4g", 0.0077, 0.2519, 0], ["S", "4g", 0.3273, 0.8714, 0], ["S", "4g", 0.3261, 0.6275, 0]], "relaxed_in": "r²SCAN", "starting_structure": "a guess, made by putting other elements into another crystal's structure, and relaxing or resizing it with learned potentials"}, "ground_state": {"method": "r²SCAN", "program": "dft", "energy_above_hull_meV_per_atom": 0, "magnetic_order": "none"}, "notes_on_the_results": {"notes": ["The remaining notes are on the crystal's structure and ground state.", "At its size, the gap in r²SCAN is typically 20 to 40% too narrow, by our tests, and can be under half the real one."]}, "run_times": {"this_property": ["r²SCAN relaxation in a fixed cell for the elastic constants, 7 runs (14 atoms, 216 k-points): from 9 s (1 step) to 24 s (4 steps) on 16 vCPUs (AMD EPYC), summing to 2.4 min."]}}